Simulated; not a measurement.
{"series": "Reactions of Sc(Me-amd)Cp2 in the gas: abstraction at C–H", "what_changes": "the other molecule", "about": "These values are gathered from the members' own records, and the series may have further members that aren't given here. A pair of members is compared in the methods that have both. The methods disagree on it if two put it in opposite orders, each by more than any stated margin, and it's otherwise too close to tell if one is within that margin. Signs are counted likewise. A percentage is null where the mean size is within the margin. Agreement between methods doesn't show that they're right.", "quantities": [{"quantity": "the reaction's enthalpy at 298 K, in kJ/mol", "methods_and_checks": ["Single points in def2-TZVPD in PySCF, on ωB97X-D3(BJ) structures (or in a few cases ωB97X-V's) that the learned potential OrbMol-v2 proposed, with harmonic thermal terms. Each is one reaction of free molecules in the gas, which was listed by rule, and the pair may react faster in another way. Against measurements on small molecules, ωB97M-V missed three of our five marks. Its reaction enthalpies are off by 7 kJ/mol on average (8%) in 27 cases with no transition metal, which passed, and by 20 (24%) in 14 with one, which missed. Its 16 rates of abstraction are off threefold on average, which passed. Its 12 other rates are off twentyfold, and their changes between like cases by 106%, which missed. The worst are its only two of transition metals: Ti(NMe2)4 with NH3 is ten million times too slow, for no known reason, and Fe(CO)4 with H2, which changes spin, 20,000 times too fast. Its 20 activation energies are off by 7 kJ/mol (42%), which missed. In that order CCSD(T), which lacks that Ti case, is off by 6%, 16%, elevenfold, eightfold and 21%. Four more cases have no calculated rate. Nearly all the rates are of silanes and germanes, and none is of Mo, W, Ru, Rh or Ir, nor of an exchange between centres, a silylation, an addition to an oxo or a transfer of O."], "members": [{"member": "Sc(Me-amd)Cp2 + CH3 → Sc(CH3NC(CH2)NCH3)Cp2 + CH4 (Me-amd is N,N'-dimethylacetamidinate, C4H9N2) (Cp is cyclopentadienyl, C5H5)", "ωB97M-V": -34.0, "PW6B95-D3(BJ)": -42.3, "PBE0-D3(BJ)": -38.4, "r²SCAN-D4": -41.5}, {"member": "Sc(Me-amd)Cp2 + CH3 → Sc(CH3NC(CH3)NCH2)Cp2 + CH4 (Me-amd is N,N'-dimethylacetamidinate, C4H9N2) (Cp is cyclopentadienyl, C5H5)", "ωB97M-V": -81.9, "PW6B95-D3(BJ)": -92.5, "PBE0-D3(BJ)": -85.6, "r²SCAN-D4": -84.0}, {"member": "Sc(Me-amd)Cp2 + H → Sc(CH3NC(CH2)NCH3)Cp2 + H2 (Me-amd is N,N'-dimethylacetamidinate, C4H9N2) (Cp is cyclopentadienyl, C5H5)", "ωB97M-V": -26.4, "PW6B95-D3(BJ)": -34.1, "PBE0-D3(BJ)": -27.3, "r²SCAN-D4": -50.3}, {"member": "Sc(Me-amd)Cp2 + H → Sc(CH3NC(CH3)NCH2)Cp2 + H2 (Me-amd is N,N'-dimethylacetamidinate, C4H9N2) (Cp is cyclopentadienyl, C5H5)", "ωB97M-V": -74.3, "PW6B95-D3(BJ)": -84.2, "PBE0-D3(BJ)": -74.5, "r²SCAN-D4": -92.8}, {"member": "Sc(Me-amd)Cp2 + OH → Sc(CH3NC(CH2)NCH3)Cp2 + H2O (Me-amd is N,N'-dimethylacetamidinate, C4H9N2) (Cp is cyclopentadienyl, C5H5)", "ωB97M-V": -84.9, "PW6B95-D3(BJ)": -89.5, "PBE0-D3(BJ)": -90.2, "r²SCAN-D4": -99.9}, {"member": "Sc(Me-amd)Cp2 + OH → Sc(CH3NC(CH3)NCH2)Cp2 + H2O (Me-amd is N,N'-dimethylacetamidinate, C4H9N2) (Cp is cyclopentadienyl, C5H5)", "ωB97M-V": -132.8, "PW6B95-D3(BJ)": -139.6, "PBE0-D3(BJ)": -137.4, "r²SCAN-D4": -142.4}], "agreement": {"margin": 4.0, "all methods": {"on_each_member's_sign": {"agree": 6, "disagree": 0}, "on_each_pair's_order": {"agree": 12, "disagree": 2, "too_close_to_tell": 1}}, "PW6B95-D3(BJ) against ωB97M-V": {"on_each_member's_sign": {"agree": 6, "disagree": 0}, "on_each_pair's_order": {"agree": 14, "disagree": 0, "too_close_to_tell": 1}, "mean_difference": -7.98, "mean_absolute_difference_as_percent_of_the_mean_size": 11.0, "mean_absolute_difference_in_changes_between_members_as_percent_of_their_mean_size": 5.8}, "PBE0-D3(BJ) against ωB97M-V": {"on_each_member's_sign": {"agree": 6, "disagree": 0}, "on_each_pair's_order": {"agree": 14, "disagree": 0, "too_close_to_tell": 1}, "mean_difference": -3.18, "mean_absolute_difference_as_percent_of_the_mean_size": 4.4, "mean_absolute_difference_in_changes_between_members_as_percent_of_their_mean_size": 5.4}, "r²SCAN-D4 against ωB97M-V": {"on_each_member's_sign": {"agree": 6, "disagree": 0}, "on_each_pair's_order": {"agree": 12, "disagree": 2, "too_close_to_tell": 1}, "mean_difference": -12.8, "mean_absolute_difference_as_percent_of_the_mean_size": 17.6, "mean_absolute_difference_in_changes_between_members_as_percent_of_their_mean_size": 21.3}}}, {"quantity": "the enthalpy of the fastest path's highest saddle over the free reactants at 298 K, in kJ/mol", "methods_and_checks": ["Single points in def2-TZVPD in PySCF, on ωB97X-D3(BJ) structures (or in a few cases ωB97X-V's) that the learned potential OrbMol-v2 proposed, with harmonic thermal terms. Each is one reaction of free molecules in the gas, which was listed by rule, and the pair may react faster in another way. Against measurements on small molecules, ωB97M-V missed three of our five marks. Its reaction enthalpies are off by 7 kJ/mol on average (8%) in 27 cases with no transition metal, which passed, and by 20 (24%) in 14 with one, which missed. Its 16 rates of abstraction are off threefold on average, which passed. Its 12 other rates are off twentyfold, and their changes between like cases by 106%, which missed. The worst are its only two of transition metals: Ti(NMe2)4 with NH3 is ten million times too slow, for no known reason, and Fe(CO)4 with H2, which changes spin, 20,000 times too fast. Its 20 activation energies are off by 7 kJ/mol (42%), which missed. In that order CCSD(T), which lacks that Ti case, is off by 6%, 16%, elevenfold, eightfold and 21%. Four more cases have no calculated rate. Nearly all the rates are of silanes and germanes, and none is of Mo, W, Ru, Rh or Ir, nor of an exchange between centres, a silylation, an addition to an oxo or a transfer of O."], "members": [{"member": "Sc(Me-amd)Cp2 + CH3 → Sc(CH3NC(CH2)NCH3)Cp2 + CH4 (Me-amd is N,N'-dimethylacetamidinate, C4H9N2) (Cp is cyclopentadienyl, C5H5)", "ωB97M-V": 39.9, "PW6B95-D3(BJ)": 28.8, "PBE0-D3(BJ)": 24.8, "r²SCAN-D4": 23.3}, {"member": "Sc(Me-amd)Cp2 + CH3 → Sc(CH3NC(CH3)NCH2)Cp2 + CH4 (Me-amd is N,N'-dimethylacetamidinate, C4H9N2) (Cp is cyclopentadienyl, C5H5)", "ωB97M-V": 29.1, "PW6B95-D3(BJ)": 15.2, "PBE0-D3(BJ)": 11.4, "r²SCAN-D4": 9.8}, {"member": "Sc(Me-amd)Cp2 + H → Sc(CH3NC(CH2)NCH3)Cp2 + H2 (Me-amd is N,N'-dimethylacetamidinate, C4H9N2) (Cp is cyclopentadienyl, C5H5)", "ωB97M-V": 31.1, "PW6B95-D3(BJ)": 21.0, "PBE0-D3(BJ)": 17.3, "r²SCAN-D4": -1.2}, {"member": "Sc(Me-amd)Cp2 + H → Sc(CH3NC(CH3)NCH2)Cp2 + H2 (Me-amd is N,N'-dimethylacetamidinate, C4H9N2) (Cp is cyclopentadienyl, C5H5)", "ωB97M-V": 8.1, "PW6B95-D3(BJ)": -4.3, "PBE0-D3(BJ)": -7.8, "r²SCAN-D4": -24.7}, {"member": "Sc(Me-amd)Cp2 + OH → Sc(CH3NC(CH2)NCH3)Cp2 + H2O (Me-amd is N,N'-dimethylacetamidinate, C4H9N2) (Cp is cyclopentadienyl, C5H5)", "ωB97M-V": -1.6, "PW6B95-D3(BJ)": -13.2, "PBE0-D3(BJ)": -16.7, "r²SCAN-D4": -33.0}], "agreement": {"margin": 4.0, "all methods": {"on_each_member's_sign": {"agree": 2, "disagree": 1, "too_close_to_tell": 2}, "on_each_pair's_order": {"agree": 9, "disagree": 1}}, "PW6B95-D3(BJ) against ωB97M-V": {"on_each_member's_sign": {"agree": 3, "disagree": 1, "too_close_to_tell": 1}, "on_each_pair's_order": {"agree": 9, "disagree": 0, "too_close_to_tell": 1}, "mean_difference": -11.8, "mean_absolute_difference_as_percent_of_the_mean_size": 53.8, "mean_absolute_difference_in_changes_between_members_as_percent_of_their_mean_size": 8.4}, "PBE0-D3(BJ) against ωB97M-V": {"on_each_member's_sign": {"agree": 3, "disagree": 1, "too_close_to_tell": 1}, "on_each_pair's_order": {"agree": 9, "disagree": 0, "too_close_to_tell": 1}, "mean_difference": -15.5, "mean_absolute_difference_as_percent_of_the_mean_size": 70.7, "mean_absolute_difference_in_changes_between_members_as_percent_of_their_mean_size": 8.1}, "r²SCAN-D4 against ωB97M-V": {"on_each_member's_sign": {"agree": 2, "disagree": 1, "too_close_to_tell": 2}, "on_each_pair's_order": {"agree": 9, "disagree": 0, "too_close_to_tell": 1}, "mean_difference": -26.5, "mean_absolute_difference_as_percent_of_the_mean_size": 120.6, "mean_absolute_difference_in_changes_between_members_as_percent_of_their_mean_size": 42.8}}}]}